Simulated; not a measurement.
{"series": "Adsorption of the methylaluminium chlorides on bare rutile TiO₂(110)", "what_changes": "the number of Cl", "about": "These values are gathered from the members' own records, and the series may have further members that aren't given here. A pair of members is compared in the methods that have both. The methods disagree on it if two put it in opposite orders, each by more than any stated margin, and it's otherwise too close to tell if one is within that margin. Signs are counted likewise. A percentage is null where the mean size is within the margin. Agreement between methods doesn't show that they're right.", "quantities": [{"quantity": "adsorption energy, in eV", "methods_and_checks": ["Plane-wave PAW DFT, with one adsorbate in a periodic slab's cell. A learned potential proposed the poses, r²SCAN+rVV10 relaxed the best, and the other functionals took its lowest structure, which they relaxed again on metals and left as it was elsewhere, so another form may be lower in them. Each value is for the lowest structure found in which the adsorbate stays whole, counted from the clean slab and the free adsorbate, and is negative for binding. A member that reacted in every start, or in effect in its lowest structure, is missing. Reactions weren't searched for and no barrier was calculated, so a member with no remark on a lower product may be only metastable too. Members can also differ in their cell, as each one's coverage shows, and unlike surfaces in their slab's thickness and in how fully they're ended."], "members": [{"member": "AlMe3", "note": "0.9 per nm²; C bonded to the surface's Ti at 2.17 Å, with 1 Al–C bond much stretched; counted from the monomer, though its vapour can be largely dimers; the search also met a lower product of a reaction, at -3.46 eV in r²SCAN+rVV10; its class is unchecked against measurements; its own record has a doubt", "r²SCAN+rVV10": -1.56, "rev-vdW-DF2": -1.26, "RPBE-D3": -1.27, "HSE06-D3": -1.73, "ωB97M-V": -1.67}, {"member": "AlMe2Cl", "note": "0.9 per nm²; Cl bonded to the surface's Ti at 2.46 Å; counted from the monomer, though its vapour can be largely dimers; its class is unchecked against measurements", "r²SCAN+rVV10": -2.1, "rev-vdW-DF2": -1.81, "RPBE-D3": -1.73, "HSE06-D3": -2.27, "ωB97M-V": -2.12}, {"member": "AlCl3", "note": "0.9 per nm²; Cl bonded to the surface's Ti at 2.42 Å; counted from the monomer, though its vapour can be largely dimers; its class is unchecked against measurements", "r²SCAN+rVV10": -2.61, "rev-vdW-DF2": -2.24, "RPBE-D3": -2.0, "HSE06-D3": -2.83, "ωB97M-V": -2.62}], "agreement": {"margin": 0.05, "all methods": {"on_each_member's_sign": {"agree": 3, "disagree": 0}, "on_each_pair's_order": {"agree": 3, "disagree": 0}}, "rev-vdW-DF2 against r²SCAN+rVV10": {"on_each_member's_sign": {"agree": 3, "disagree": 0}, "on_each_pair's_order": {"agree": 3, "disagree": 0}, "mean_difference": 0.32, "mean_absolute_difference_as_percent_of_the_mean_size": 15.3, "mean_absolute_difference_in_changes_between_members_as_percent_of_their_mean_size": 7.6}, "RPBE-D3 against r²SCAN+rVV10": {"on_each_member's_sign": {"agree": 3, "disagree": 0}, "on_each_pair's_order": {"agree": 3, "disagree": 0}, "mean_difference": 0.423, "mean_absolute_difference_as_percent_of_the_mean_size": 20.3, "mean_absolute_difference_in_changes_between_members_as_percent_of_their_mean_size": 30.5}, "HSE06-D3 against r²SCAN+rVV10": {"on_each_member's_sign": {"agree": 3, "disagree": 0}, "on_each_pair's_order": {"agree": 3, "disagree": 0}, "mean_difference": -0.187, "mean_absolute_difference_as_percent_of_the_mean_size": 8.9, "mean_absolute_difference_in_changes_between_members_as_percent_of_their_mean_size": 4.8}, "ωB97M-V against r²SCAN+rVV10": {"on_each_member's_sign": {"agree": 3, "disagree": 0}, "on_each_pair's_order": {"agree": 3, "disagree": 0}, "mean_difference": -0.0467, "mean_absolute_difference_as_percent_of_the_mean_size": 2.2, "mean_absolute_difference_in_changes_between_members_as_percent_of_their_mean_size": 9.5}}}]}